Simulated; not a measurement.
{"material": "P-4m2 Si₃Ge(110) [diamond structure (100)] on I4/mmm Sr₃Ti₂O₇(001)", "family": "junctions of semiconductors and insulators", "design": {"substrate": "Sr3Ti2O7", "film": "Si3Ge", "fit": 1}, "method": "One abrupt interface between two stoichiometric slabs in vacuum, at 0 K, with the film strained to the substrate. Indices are on the axes of each space group's standard setting. Each crystal was relaxed beforehand in r²SCAN+rVV10 in VASP. The learned potential PET-MAD ranked its faces and endings, and with D3 chose the arrangement, and but for magnetic metals and some other magnets set the film's thinning and inner displacements and each slab's far face, which DFT holds as they are. r²SCAN+rVV10 in our DFT code (PAW, 480 eV, dipole correction) relaxed up to 6 Å on each side of the interface, and the same atoms of each slab alone, for up to three pairs of endings. The values are those of the pair with the highest work of separation less the cost of its two cuts, which is the potential's less what the bare slabs gain in DFT. Band edges are those of the unstrained bulk crystals in HSE06, plus any spin–orbit shift from r²SCAN in VASP, lined up by the atoms' potentials in each slab's middle, and followed to the interface along any field there.", "check_against_measurements": {"summary": "The valence offsets were compared with published measurements on 103 pairs, whatever face was measured, and the conduction offsets on 40, many of them derived from measured gaps. They were 0.91 and 0.93 eV off (root mean square). Half of the valence offsets were within 0.38 eV, but 19 missed by over 1 eV, and the worst by 3.9 eV. Sorted afterwards, those with a face that is said to be made neutral by a partly filled plane, or with a warning of a field, did no better than predicting no change, and those with a gap of over 6 eV were about 1.2 eV off. The work and the dipole are unchecked. About a fifth of the library was added after this comparison: most of its magnets, ordered alloys and semimetals, every crystal of over 24 atoms, and those with Pr, Nd or a noble gas.", "properties": {"valence offset": {"bar": "missed, with a mean error in a change of 0.92 eV, against a bar of 0.35 and 1.76 for predicting no change", "least_change_taken_as_resolved": "0.95 eV"}, "conduction offset": {"bar": "missed, with a mean error in a change of 0.70 eV, against a bar of 0.35 and 1.42 for predicting no change", "least_change_taken_as_resolved": "0.95 eV"}}}, "known_limit": "Our DFT code often warns that a k-mesh, which is shifted off Γ, lacks the crystal's symmetry. For 107 bulk crystals with that warning, the HSE06 gaps were within 0.1 eV of VASP's. Its effect on the slabs is untested.", "warnings": ["Under this face, Si₃Ge's ordered cell has planes with unlike shares of Si and Ge, where a random alloy's are alike. So its bare levels and the values belong to this ordering and ending, and needn't be the alloy's.", "Si₃Ge is a small ordered cell, which stands for a crystal whose mixed atoms are usually disordered. Its gap and band edges may differ from a random one's by a few tenths of an eV.", "Nothing tests how far the two crystals would react in time, or whether this interface could be grown. Other faces, endings or oxygen contents can give very different values."], "caution": "Some of these results are doubtful; see the notes after them.", "substrate": {"formula": "Sr3Ti2O7", "space_group": "I4/mmm", "lattice_lengths_A": [3.896, 3.896, 20.329], "face": "(001)", "cells_in_the_ending": 1, "outer_planes_before_relaxing": "SrO, TiO₂ at 2.0 Å", "on_the_relaxed_bare_face": "each element's outermost atom lies at a depth of 0.0 Å for O, 0.2 Å for Sr and 1.9 Å for Ti", "hse06_gap_eV": 3.45, "r2scan_rvv10_gap_without_spin_orbit_coupling_eV": 2.35, "spin_orbit_coupling_included": true, "bare_ionisation_energy_eV": 4.75, "bare_electron_affinity_eV": 1.3}, "film": {"formula": "Si3Ge", "space_group": "P-4m2", "lattice_lengths_A": [3.868, 3.868, 5.496], "face": "(110)", "cells_in_the_ending": 1, "outer_planes_before_relaxing": "Si, SiGe at 1.4 Å, Si₂ at 2.7 Å (the cut goes through a plane of Si₂, and leaves it partly filled, with Si)", "on_the_relaxed_bare_face": "each element's outermost atom lies at a depth of 0.0 Å for Si and 1.4 Å for Ge", "note": "The lattice lengths are the unstrained crystal's, and the bare levels the strained film's.", "hse06_gap_eV": 0.82, "r2scan_rvv10_gap_without_spin_orbit_coupling_eV": 0.47, "spin_orbit_coupling_included": true, "bare_ionisation_energy_eV": 4.95, "bare_electron_affinity_eV": 4.13}, "fit": "1 cell of Si₃Ge(110) on 2 of Sr₃Ti₂O₇(001), with [001] along [1-10], in 30.4 Å² and 88 atoms; the film is strained by +0.7% and +0.2% in the plane and −0.4% along its normal", "values": {"valence_offset_eV": 3.32, "conduction_offset_eV": 0.69, "work_of_separation_J_per_m2": 1.46, "shortest_distance_across_A": 1.68, "interface_dipole_eV": 3.52, "alignment": "staggered (type II), with the lower conduction edge in Sr₃Ti₂O₇ and the higher valence edge in Si₃Ge"}, "standard_errors": {"valence_offset_eV": 0.2, "conduction_offset_eV": 0.2, "interface_dipole_eV": 0.2}, "definitions": {"valence_offset_eV": "The film's valence edge less the substrate's.", "conduction_offset_eV": "The film's conduction edge less the substrate's.", "work_of_separation_J_per_m2": "The energy to part the interface into two relaxed slabs, with the film still strained.", "shortest_distance_across_A": "The shortest distance between an atom of the substrate and one of the film.", "interface_dipole_eV": "How far joining raises the film's levels against the substrate's, from where a common vacuum level puts them.", "standard_errors": "Rough allowances for tied endings, a field in a slab, charge in r²SCAN's bands or a semimetal's gap on the k-mesh. They aren't statistical, and leave out the method's own error."}, "search": ["the learned potential PET-MAD, with D3's dispersion, relaxed 32 placings, and has a work of separation of 1.55 J/m² for this one", "Sr₃Ti₂O₇ ends, before relaxing and in one cell of its face, in SrO, TiO₂ at 2.0 Å", "Si₃Ge ends, before relaxing and in one cell of its face, in Si, SiGe at 1.4 Å, Si₂ at 2.7 Å (the cut goes through a plane of Si₂, and leaves it partly filled, with Si)", "Si₃Ge's indices are on its ordered cell's axes, and its (110) is the (100) face of its parent diamond structure", "the far face of Si₃Ge, away from the interface, is capped with hydrogen, which the count of atoms includes"], "other_endings": [], "bonding": "shortest distance across 1.68 Å (Si–O, the film's atom first); contacts within 1.17 times their covalent radii and 0.7 Å of both atoms' shortest: Si–O 3.3 per nm² at 1.68 Å, Ge–Sr 6.6 per nm² at 3.31–3.61 Å, Si–Sr 3.3 per nm² at 3.35 Å", "structure": {"cell_A": [[3.896, 3.896, 0.0], [-3.896, 3.896, 0.0], [0.0, 0.0, 60.48]], "symbols": "O Sr Ti O O Sr O O O Ti Sr O O Sr Ti O O Sr O O O Ti Sr O O Sr Ti O O Sr O O O Ti Sr O O Sr Ti O O Sr O O O Ti Sr O Si Ge Si Si Si Ge Si Si Si Ge Si Si Si Ge Si Si Si Ge Si Si Si Ge Si Si Si Ge Si Si Si Ge Si Si Si Ge Si Si H H H H", "substrate_atoms": 48, "positions_from_the_learned_potential_A": [[3.89, 3.89, 7.8], [-1.94, 5.85, 8.0], [-3.89, 3.9, 9.71], [-0.0, 5.84, 9.75], [1.95, 3.89, 9.75], [-1.94, 5.85, 11.73], [3.89, 3.89, 11.72], [0.0, 1.95, 13.66], [-1.95, 3.9, 13.66], [0.0, 0.0, 13.69], [1.95, 1.95, 15.46], [0.0, 0.0, 15.64], [1.95, 1.95, 17.93], [0.0, 0.0, 18.12], [1.95, 1.95, 19.89], [1.95, 3.9, 19.92], [-0.0, 5.84, 19.92], [-0.0, 7.79, 21.86], [-1.95, 5.83, 21.87], [-1.92, 3.86, 23.94], [-0.03, 1.91, 23.89], [-1.95, 5.82, 23.92], [-0.0, 7.73, 25.7], [1.97, 2.05, 25.71], [-0.0, 3.89, 7.8], [-1.94, 1.95, 8.0], [0.01, 3.9, 9.71], [-0.0, 1.95, 9.75], [-1.95, 3.89, 9.75], [-1.94, 1.95, 11.73], [-0.0, 3.89, 11.72], [0.0, 5.84, 13.66], [1.95, 3.9, 13.66], [0.0, 3.9, 13.69], [1.95, 5.84, 15.46], [0.0, 3.9, 15.64], [1.95, 5.84, 17.93], [0.0, 3.9, 18.12], [1.95, 5.84, 19.89], [-1.95, 3.9, 19.92], [-0.0, 1.95, 19.92], [0.0, 3.89, 21.86], [-1.94, 1.97, 21.9], [1.92, 3.93, 23.85], [0.03, 5.86, 23.87], [1.95, 5.82, 23.73], [0.0, 3.85, 25.7], [1.93, 5.83, 26.08], [-0.01, 3.65, 51.78], [0.02, 1.74, 50.43], [0.03, 5.48, 50.37], [-1.92, 5.57, 49.06], [1.97, 5.51, 49.06], [-1.93, 3.59, 47.7], [1.98, 3.59, 47.69], [0.05, 3.61, 46.34], [0.01, 7.46, 46.33], [0.03, 1.64, 44.96], [0.03, 5.54, 44.98], [-1.89, 5.55, 43.61], [1.94, 5.52, 43.61], [-1.92, 3.59, 42.24], [1.97, 3.59, 42.26], [0.06, 3.6, 40.89], [-0.0, 7.47, 40.89], [0.03, 1.64, 39.51], [0.03, 5.54, 39.53], [-1.89, 5.55, 38.16], [1.94, 5.52, 38.16], [-1.92, 3.59, 36.79], [1.97, 3.59, 36.81], [0.06, 3.6, 35.44], [-0.0, 7.47, 35.44], [0.03, 1.64, 34.07], [0.03, 5.54, 34.09], [-1.89, 5.55, 32.7], [1.94, 5.52, 32.72], [-1.92, 3.57, 31.33], [1.98, 3.6, 31.37], [0.07, 3.6, 29.97], [-0.02, 7.5, 29.96], [0.34, 1.64, 28.53], [-0.22, 5.54, 28.61], [1.95, 5.68, 27.75], [-1.24, 3.65, 52.64], [1.18, 3.65, 52.68], [0.06, 0.57, 51.4], [0.05, 6.65, 51.29]], "relaxed_positions_A": [[3.89, 3.89, 7.8], [-1.94, 5.85, 8.0], [-3.89, 3.9, 9.71], [-0.0, 5.84, 9.75], [1.95, 3.89, 9.75], [-1.94, 5.85, 11.73], [3.89, 3.89, 11.72], [0.0, 1.95, 13.66], [-1.95, 3.9, 13.66], [0.0, 0.0, 13.69], [1.95, 1.95, 15.46], [0.0, 0.0, 15.64], [1.95, 1.95, 17.93], [0.0, 0.0, 18.12], [1.95, 1.95, 19.89], [1.95, 3.9, 19.92], [0.0, 5.84, 19.92], [-0.0, 7.78, 21.87], [-1.95, 5.83, 21.87], [-1.92, 3.86, 23.94], [-0.03, 1.91, 23.88], [-1.95, 5.82, 23.92], [-0.01, 7.73, 25.71], [1.97, 2.08, 25.7], [-0.0, 3.89, 7.8], [-1.94, 1.95, 8.0], [0.01, 3.9, 9.71], [-0.0, 1.95, 9.75], [-1.95, 3.89, 9.75], [-1.94, 1.95, 11.73], [-0.0, 3.89, 11.72], [0.0, 5.84, 13.66], [1.95, 3.9, 13.66], [0.0, 3.9, 13.69], [1.95, 5.84, 15.46], [0.0, 3.9, 15.64], [1.95, 5.84, 17.93], [0.0, 3.9, 18.12], [1.95, 5.84, 19.89], [-1.95, 3.9, 19.92], [0.0, 1.95, 19.92], [0.0, 3.89, 21.87], [-1.94, 1.98, 21.89], [1.92, 3.93, 23.83], [0.03, 5.86, 23.86], [1.95, 5.82, 23.74], [0.0, 3.85, 25.72], [1.93, 5.81, 26.06], [-0.01, 3.64, 51.81], [0.03, 1.73, 50.45], [0.03, 5.47, 50.4], [-1.91, 5.56, 49.09], [1.98, 5.5, 49.09], [-1.92, 3.58, 47.73], [1.99, 3.58, 47.71], [0.05, 3.6, 46.37], [0.01, 7.45, 46.35], [0.03, 1.63, 44.99], [0.03, 5.52, 45.01], [-1.89, 5.54, 43.64], [1.95, 5.51, 43.64], [-1.92, 3.58, 42.26], [1.98, 3.58, 42.28], [0.06, 3.59, 40.91], [0.0, 7.46, 40.91], [0.03, 1.63, 39.54], [0.03, 5.52, 39.56], [-1.89, 5.54, 38.19], [1.95, 5.51, 38.19], [-1.92, 3.58, 36.82], [1.98, 3.58, 36.84], [0.06, 3.59, 35.46], [0.0, 7.46, 35.46], [0.03, 1.63, 34.09], [0.03, 5.52, 34.11], [-1.89, 5.53, 32.72], [1.95, 5.51, 32.74], [-1.92, 3.56, 31.35], [1.98, 3.59, 31.39], [0.07, 3.59, 29.99], [-0.01, 7.48, 29.98], [0.35, 1.63, 28.54], [-0.23, 5.52, 28.62], [1.95, 5.72, 27.74], [-1.23, 3.64, 52.66], [1.18, 3.64, 52.7], [0.06, 0.56, 51.43], [0.06, 6.64, 51.31]], "largest_force_eV_per_A": 0.061}, "notes_on_the_results": {"warnings": ["The slab of Sr₃Ti₂O₇ carries a field, by which its levels are put 0.22 eV lower at the interface than in its middle. The values are less sure for that.", "Si₃Ge's bare levels, and so the dipole, are those of its partly filled plane, and may be far from a real surface's. So may the line-up, where the crystals hardly bond.", "In r²SCAN's narrower gaps the two crystals' bands overlap, so charge that passes between them may make the offsets too small."]}, "run_times": ["structure search with the learned potential PET-MAD and D3 (88 atoms): 109 s on 16 vCPUs (Intel Xeon).", "r²SCAN+rVV10 potentials and edges of a bulk crystal in our DFT code, 2 runs (4 to 12 atoms): 4 to 9 s each on 16 vCPUs (AMD EPYC).", "HSE06 band edges of a bulk crystal in our DFT code, 2 runs (4 to 12 atoms): 7 to 14 s each on 16 vCPUs (AMD EPYC).", "r²SCAN+rVV10 relaxation of a slab in our DFT code, 3 runs (40 to 88 atoms): 86 to 457 s each on 16 vCPUs (Intel Xeon).", "r²SCAN+rVV10 single point of a slab in our DFT code, 3 runs (40 to 88 atoms): 47 to 134 s each on 16 vCPUs (Intel Xeon)."]}